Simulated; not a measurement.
{"formula": "Ac2AuAs2O", "space_group": "C2/m", "property": "orbital make-up of the electronic states", "method": {"name": "r²SCAN, with Löwdin's projections of the states", "program": "our DFT code", "known_error": "In our tests on 61 crystals, our DFT code and VASP agreed within 0.05 eV on a centre and 1 point on a share nine times in ten, but another choice of orbitals often changes a share by 10 to 60% of itself, and typically moves a centre by 0.1 eV, or by 0.3 for an early metal's d and 0.7 for a metal's p."}, "notes": ["Our DFT code projects the states on free atoms' orbitals, made orthogonal by Löwdin's method, and our own script averages over energy, so counts and shares are approximate.", "A shell's centre is the mean energy of the middle 80% of its filled states, over all its element's atoms, and its marks are the means around their 10% and 90% points. Its count includes its share of the bonds, so a formally empty shell has one too.", "What a shell has below the lowest energy that is counted, as in the 2s bands of N, O and F, is left out, so its count can be short.", "Energies are from the valence-band top, and states are counted down to −12 eV, or −17 for As 4s. A shell may have gaps between its marks, so its centre is a mean and needn't be a level. Weight in a distant band can pull a mark far out, and the centre too.", "The shares of the highest filled and the lowest empty state are means over any states that are degenerate with them. Those within 0.3 eV can differ, since a flatter band nearby can outweigh that state.", "The rest of the states lies in shells that aren't named, such as most elements' outer s, or in no orbital, as between the atoms. Most metals' empty p shells aren't projected on, so their neighbours' counts and shares take in part of that weight.", "The d shell of Ac is wide enough to take in part of the neighbours' states, so its weight in the filled states can be too high.", "The f shell of Ac is empty in the free atom, so its count is mixed in from other states, and its weight in the filled states depends much on the projection.", "r²SCAN puts the empty f levels of Ac too low, so their share of the lowest empty states can be too high.", "These states are calculated without spin–orbit coupling, which would split Au 5d."], "caution": "The crystal's structure or ground state is in some doubt; see the notes after the results.", "structure": {"cell": {"a": 16.223, "b": 4.483, "c": 10.655, "beta": 130.94}, "sites": [["Ac", "4i", 0.133, 0, 0.3142], ["Ac", "4i", 0.1762, 0, 0.7375], ["Au", "4i", 0.4131, 0, 0.1258], ["As", "4i", 0.1439, 0, 0.0227], ["As", "4i", 0.4497, 0, 0.5497], ["O", "4i", 0.2756, 0, 0.6281]], "relaxed_in": "r²SCAN", "starting_structure": "a guess, made by putting other elements into another crystal's structure, and relaxing or resizing it with learned potentials"}, "values": {"filled_shells": {"Ac 6d": {"electrons_per_atom": 1.6, "centre_eV": -3.65, "lower_mark_eV": -8.0, "upper_mark_eV": -1.3}, "Ac 5f": {"electrons_per_atom": 0.4, "centre_eV": -3.42, "lower_mark_eV": -8.1, "upper_mark_eV": -1.1}, "Au 5d": {"electrons_per_atom": 9.6, "centre_eV": -5.13, "lower_mark_eV": -6.0, "upper_mark_eV": -3.5}, "As 4s": {"electrons_per_atom": 1.5, "centre_eV": -11.18, "lower_mark_eV": -13.1, "upper_mark_eV": -7.5}, "As 4p": {"electrons_per_atom": 3.6, "centre_eV": -2.96, "lower_mark_eV": -5.8, "upper_mark_eV": -1.1}, "O 2p": {"electrons_per_atom": 4.7, "centre_eV": -4.17, "lower_mark_eV": -4.9, "upper_mark_eV": -3.3}}, "shares_within_0.3_eV_of_the_valence_band_top_percent": {"As 4p": 63, "Au 5d": 13, "Ac 5f": 9, "Ac 6d": 9, "O 2p": 1, "the rest": 4}, "shares_within_0.3_eV_of_the_conduction_band_bottom_percent": {"Ac 6d": 57, "As 4p": 12, "Ac 5f": 8, "Au 5d": 3, "As 4s": 3, "O 2p": 1, "the rest": 17}, "shares_of_the_highest_filled_state_percent": {"As 4p": 67, "Au 5d": 14, "Ac 5f": 11, "Ac 6d": 5, "O 2p": 1, "the rest": 3}, "shares_of_the_lowest_empty_state_percent": {"Ac 6d": 59, "Ac 5f": 6, "As 4p": 6, "As 4s": 6, "Au 5d": 4, "O 2p": 1, "the rest": 18}}, "ground_state": {"method": "r²SCAN", "program": "our DFT code", "energy_above_hull_meV_per_atom": 0, "magnetic_order": "none"}, "notes_on_the_results": {"notes": ["The remaining notes are on the crystal's structure and ground state.", "In r²SCAN, a gap as narrow as this crystal's is often half the real one, or less."]}, "run_times": {"this_property": ["Our DFT code, r²SCAN single point with density of states (12 atoms, 7×7×7 k-mesh, 14×14×14 k-mesh for the density of states): 4.2 min on 16 vCPUs (Intel Xeon)."]}}